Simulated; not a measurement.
{"property": "how strain changes a point defect's energies", "host": "polar orthorhombic HfO2", "formula": "HfO2", "defect": "N on a site of O paired with a vacancy of O", "symbol": "N_O–v_O", "method": "Plane-wave PAW DFT, in a supercell of 144 sites with one k-point away from Γ, Gaussian smearing of 0.01 eV and no symmetry, at 0 K and without vibrations, dispersion or spin–orbit coupling. Each charge starts from its own lowest site, structure and spin, which a search of many sites, rebonded shapes and random moves had found in r²SCAN and HSE06, without strain and with an older build. HSE06 relaxed the atoms to 0.005 eV/Å without strain, and to 0.01 at each strain of the series. DD-r²SCAN and r²SCAN each moved the atoms again, without strain. Each method has its own lattice and elastic constants, and its cutoff's middle is 510 eV in HSE06, 570 eV in DD-r²SCAN and 570 eV in r²SCAN. DD-r²SCAN is a dielectric-dependent global hybrid on r²SCAN, whose 21.2% of exact exchange is the inverse of r²SCAN's optical permittivity. Each relaxed cell was searched for lower electronic states, with an open shell's net spin held. A strained one starts from the unstrained structure and magnetic order, so another form may come lower under strain. Dipoles come from the stress less the perfect supercell's, averaged over the defect's own symmetry. Charged formation energies have Kumagai and Oba's correction, with r²SCAN's static permittivity and its slope in the strain. Their dipoles take the band edge's own slope, in place of the program's estimated offset.", "known_error": "Against measurements, and as a share of their mean size, HSE06 missed the volumes of 12 dopants in Si, Ge, GaAs and diamond by 20% on average, the pressure shifts of 16 levels in Si, Ge, GaAs and InP by 19%, and the traceless dipoles of 6 defects in Si and diamond by 26%, with every clear sign right. Most of those levels' shifts are largely the band's own. No other host was checked, and so no oxide or nitride.", "definitions": "Strain and stress are positive in tension. The conventional cell's a lies along x and its b in the plane of x and y, and tensors are listed as xx, yy, zz, yz, xz and xy. The elastic dipole is minus the formation energy's slope in the strain, with the atoms' chemical potentials fixed. The relaxation volume is that energy's slope in the pressure, where 1 Å³ is 6.24 meV/GPa. It's the crystal's change of volume at a fixed number of sites. An atom's listed neighbours are only its nearest, and may leave out bonds that are over about a tenth longer. So these volumes and the series leave out the new site that a vacancy's atom may take elsewhere, which its formation volume and enthalpy would include. A charged defect's values depend on where its electrons go, and have the Fermi level tied to the valence band's top unless they name the conduction band. Where a strain splits either edge, dipoles and slopes take its mean, while the series takes the highest valence state and the lowest conduction one. Under biaxial strain the crystal is a film on the named plane with a free face, and under uniaxial stress a bar along the named direction with free sides, both by linear elasticity. The values hold only for the printed form and its copies under the host's symmetry. Any form on an unlike site or along an unlike bond wasn't strained, though it can lie close in energy and have slopes of the other sign.", "notes": ["By the search it can also take the charge -3, +3, +5, +6 and +7, at which it wasn't strained.", "All the methods share a supercell and k-point that needn't have the host's symmetry. Where an unpaired electron has nearly equal orbitals to choose from, that can pick one or turn the dipole."], "host_crystal": {"space_group": "Pca2_1", "a_b_c_Å": {"HSE06": [5.245, 5.034, 5.061], "DD-r²SCAN": [5.226, 5.017, 5.043], "r²SCAN": [5.246, 5.03, 5.059]}, "volume_per_atom_Å3": {"HSE06": 11.14, "DD-r²SCAN": 11.02, "r²SCAN": 11.12}, "bulk_modulus_GPa": {"HSE06": 222, "DD-r²SCAN": 235, "r²SCAN": 223}, "elastic_constants_in_HSE06_GPa": {"C11": 384, "C12": 146, "C13": 108, "C22": 425, "C23": 134, "C33": 416, "C44": 100, "C55": 93, "C66": 137}, "band_gap_eV": {"HSE06": 6.09, "DD-r²SCAN": 6.9, "r²SCAN": 4.94}, "gap_under_pressure_meV_per_GPa": {"HSE06": 8.8, "DD-r²SCAN": 11.3, "r²SCAN": 11.1}, "dipole_to_add_per_unit_charge_for_the_conduction_band_in_HSE06_eV": [-0.1, 2.9, 3.4, 0.0, 0.0, 0.0]}, "states": [{"charge": 1, "net_spin_μB": 0, "structure_in_HSE06": {"point_group_within_0.1_Å": "1", "in_words": "One N has 4 Hf at 2.06 to 2.25 Å, and lies 0.32 Å from a site of O, which in the perfect crystal has 4 neighbours at a mean 2.18 Å. A site of O, which in the perfect crystal has 3 neighbours at a mean 2.10 Å, is empty, with 3 Hf at 2.28 to 2.35 Å from its middle.", "nearest_atoms_Å": ["N -0.32 -1.02 -0.27", "Hf -1.59 -0.07 1.04", "Hf 0.89 -0.10 -1.73", "Hf -1.72 -2.27 -1.49", "Hf 1.15 -2.23 0.93", "Hf 1.29 2.91 1.09"]}, "Bader_charges_and_volumes_in_HSE06": "N -1.82 e and 14.9 Å³; the perfect host's Hf +2.78 e and 9.7 Å³; the perfect host's O -1.39 e and 11.9 Å³", "elastic_dipole_eV": {"HSE06": [-0.1, -0.4, 5.6, 2.2, -3.3, 3.8], "DD-r²SCAN": [0.1, -0.3, 6.2, 2.1, -3.3, 3.8], "r²SCAN": [0.1, -0.3, 5.7, 2.0, -3.3, 3.5]}, "relaxation_volume_Å3": {"HSE06": 1.3, "DD-r²SCAN": 1.4, "r²SCAN": 1.4}, "relaxation_volume_with_the_Fermi_level_at_the_conduction_band_Å3": {"HSE06": 2.7, "DD-r²SCAN": 3.3, "r²SCAN": 3.2}, "slopes_of_the_formation_energy": {"meV_per_%_of_biaxial_strain": {"(0 0 1)": {"HSE06": 38, "DD-r²SCAN": 39, "r²SCAN": 36}}, "meV_per_%_of_strain_under_uniaxial_stress": {"[1 0 0]": {"HSE06": 9, "DD-r²SCAN": 9, "r²SCAN": 8}}}}, {"charge": 0, "net_spin_μB": 1, "structure_in_HSE06": {"point_group_within_0.04_Å": "1", "in_words": "One N has 4 Hf at 2.07 to 2.21 Å, and lies 0.17 Å from a site of O, which in the perfect crystal has 4 neighbours at a mean 2.18 Å. A site of O, which in the perfect crystal has 3 neighbours at a mean 2.10 Å, is empty, with 3 Hf at 2.13 to 2.24 Å from its middle. The largest moments, in μB, are 0.30 on Hf, 0.18 on Hf and 0.16 on Hf.", "nearest_atoms_Å": ["N -0.33 -1.10 -0.27", "Hf -1.49 0.04 1.02", "Hf 0.87 0.02 -1.63", "Hf 1.24 2.87 1.02", "Hf -1.71 -2.20 -1.49", "Hf 1.17 -2.18 0.94"]}, "Bader_charges_and_volumes_in_HSE06": "N -1.84 e and 13.8 Å³", "elastic_dipole_eV": {"HSE06": [-1.3, -0.3, 3.6, 0.6, -2.4, 1.9], "DD-r²SCAN": [-0.9, -0.1, 4.1, 0.4, -2.3, 1.8], "r²SCAN": [-1.1, -0.2, 3.8, 0.5, -2.3, 1.7]}, "relaxation_volume_Å3": {"HSE06": 0.5, "DD-r²SCAN": 0.7, "r²SCAN": 0.6}, "slopes_of_the_formation_energy": {"meV_per_%_of_biaxial_strain": {"(0 0 1)": {"HSE06": 37, "DD-r²SCAN": 35, "r²SCAN": 36}}, "meV_per_%_of_strain_under_uniaxial_stress": {"[1 0 0]": {"HSE06": 18, "DD-r²SCAN": 16, "r²SCAN": 17}}}}, {"charge": -1, "net_spin_μB": 0, "structure_in_HSE06": {"point_group_within_0.1_Å": "1", "in_words": "One N has 4 Hf at 2.08 to 2.20 Å, and lies on a site of O, which in the perfect crystal has 4 neighbours at a mean 2.18 Å. A site of O, which in the perfect crystal has 4 neighbours at a mean 2.18 Å, is empty, with 4 Hf at 2.07 to 2.27 Å from its middle.", "nearest_atoms_Å": ["N -0.08 -0.01 -1.23", "Hf 1.42 -0.92 -0.05", "Hf -1.11 1.34 -0.03", "Hf -1.45 -0.94 -2.51", "Hf 1.14 1.36 2.45", "Hf 1.10 1.33 -2.52", "Hf -1.50 -0.99 2.50"]}, "Bader_charges_and_volumes_in_HSE06": "N -1.81 e and 13.1 Å³", "elastic_dipole_eV": {"HSE06": [-0.5, 3.6, -0.5, -0.5, -0.6, 1.4], "DD-r²SCAN": [0.0, 4.1, -0.3, -0.6, -0.5, 1.5], "r²SCAN": [-0.4, 3.6, -0.6, -0.6, -0.5, 1.5]}, "relaxation_volume_Å3": {"HSE06": 0.5, "DD-r²SCAN": 0.8, "r²SCAN": 0.5}, "relaxation_volume_with_the_Fermi_level_at_the_conduction_band_Å3": {"HSE06": -0.9, "DD-r²SCAN": -1.1, "r²SCAN": -1.3}, "slopes_of_the_formation_energy": {"meV_per_%_of_biaxial_strain": {"(0 0 1)": {"HSE06": -34, "DD-r²SCAN": -43, "r²SCAN": -36}}, "meV_per_%_of_strain_under_uniaxial_stress": {"[1 0 0]": {"HSE06": 14, "DD-r²SCAN": 12, "r²SCAN": 13}}}}], "levels": [{"transition": "(+1/0)", "above_the_valence_band_eV": {"HSE06": 4.06, "DD-r²SCAN": 4.43, "r²SCAN": 3.24}, "growth_of_its_distance_from_the_valence_band_meV_per_GPa": {"HSE06": -5, "DD-r²SCAN": -4, "r²SCAN": -5}, "growth_of_its_distance_from_the_conduction_band_meV_per_GPa": {"HSE06": 14, "DD-r²SCAN": 16, "r²SCAN": 16}}, {"transition": "(0/-1)", "notes": ["These charges' lowest forms are different centres, on unlike sites, along unlike axes or with their parts exchanged. So this level and its shifts hold only if the defect can move from one to the other."], "above_the_valence_band_eV": {"HSE06": 4.15, "DD-r²SCAN": 4.63, "r²SCAN": 3.37}, "growth_of_its_distance_from_the_valence_band_meV_per_GPa": {"HSE06": 0, "DD-r²SCAN": 0, "r²SCAN": -1}, "growth_of_its_distance_from_the_conduction_band_meV_per_GPa": {"HSE06": 9, "DD-r²SCAN": 11, "r²SCAN": 12}}], "agreement_of_the_methods": "Each of the defect's volumes and slopes has 3 methods. Of the 14 that aren't close to zero, they agree on every sign, and their range is a median 16% of the largest size. They agree on the order of the charges' volumes.", "series_in_HSE06": {"hydrostatic_pressure": {"volume_change_%": [-1.5, 0.0, 1.5], "pressure_GPa": [3.48, 0.0, -3.15], "band_gap_eV": [6.121, 6.085, 6.062], "charge_+1": {"change_in_formation_energy_meV": [24, 0, -26], "the_same_at_the_conduction_band_meV": [60, 0, -50], "mean_distance_from_N_to_its_4_nearest_Hf_Å": [2.153, 2.165, 2.176], "mean_distance_from_an_empty_site_of_O_to_its_neighbours_Å": [2.305, 2.322, 2.34]}, "charge_0": {"change_in_formation_energy_meV": [10, 0, -10], "mean_distance_from_N_to_its_4_nearest_Hf_Å": [2.126, 2.138, 2.149], "mean_distance_from_an_empty_site_of_O_to_its_neighbours_Å": [2.186, 2.202, 2.219]}, "charge_-1": {"change_in_formation_energy_meV": [10, 0, -11], "mean_distance_from_N_to_its_4_nearest_Hf_Å": [2.115, 2.124, 2.134], "mean_distance_from_an_empty_site_of_O_to_its_neighbours_Å": [2.145, 2.16, 2.175]}, "(+1/0)_above_the_valence_band_eV": [4.043, 4.058, 4.074], "(0/-1)_between_different_centres_above_the_valence_band_eV": [4.146, 4.146, 4.145]}, "biaxial_strain_on_(0 0 1)": {"strain_%": [-2.0, -1.0, 0.0, 1.0, 2.0], "stress_GPa": [-10.51, -5.04, 0.0, 4.52, 8.34], "volume_change_per_unit_strain": 1.42, "band_gap_eV": [6.093, 6.098, 6.085, 6.081, 6.102], "rise_of_the_valence_top_beyond_its_mean_slope_meV": [17, -2, 0, -3, -18], "charge_+1": {"change_in_formation_energy_meV": [-70, -43, 0, 36, 64], "the_same_at_the_conduction_band_meV": [-62, -31, 0, 32, 81], "mean_distance_from_N_to_its_4_nearest_Hf_Å": [2.144, 2.155, 2.165, 2.174, 2.183], "mean_distance_from_an_empty_site_of_O_to_its_neighbours_Å": [2.289, 2.305, 2.322, 2.34, 2.358]}, "charge_0": {"change_in_formation_energy_meV": [-93, -41, 0, 33, 64], "mean_distance_from_N_to_its_4_nearest_Hf_Å": [2.118, 2.128, 2.138, 2.147, 2.157], "mean_distance_from_an_empty_site_of_O_to_its_neighbours_Å": [2.172, 2.187, 2.202, 2.218, 2.233]}, "charge_-1": {"change_in_formation_energy_meV": [24, 30, 0, -37, -74], "mean_distance_from_N_to_its_4_nearest_Hf_Å": [2.105, 2.115, 2.124, 2.134, 2.143], "mean_distance_from_an_empty_site_of_O_to_its_neighbours_Å": [2.131, 2.146, 2.16, 2.174, 2.188]}, "(+1/0)_above_the_valence_band_eV": [4.034, 4.06, 4.058, 4.055, 4.057], "(0/-1)_between_different_centres_above_the_valence_band_eV": [4.262, 4.216, 4.146, 4.075, 4.008], "notes": ["At +2%, the two levels of the charge 0 are in reverse order, so these forms give it no stable range there, though another of its centres might."]}, "uniaxial_stress_along_[1 0 0]": {"strain_%": [-1.0, 0.0, 1.0], "stress_GPa": [-3.36, 0.0, 3.11], "volume_change_per_unit_strain": 0.54, "band_gap_eV": [6.071, 6.085, 6.102], "charge_+1": {"change_in_formation_energy_meV": [-10, 0, 9], "the_same_at_the_conduction_band_meV": [-25, 0, 26], "mean_distance_from_N_to_its_4_nearest_Hf_Å": [2.16, 2.165, 2.17], "mean_distance_from_an_empty_site_of_O_to_its_neighbours_Å": [2.315, 2.322, 2.329]}, "charge_0": {"change_in_formation_energy_meV": [-18, 0, 19], "mean_distance_from_N_to_its_4_nearest_Hf_Å": [2.133, 2.138, 2.142], "mean_distance_from_an_empty_site_of_O_to_its_neighbours_Å": [2.197, 2.202, 2.207]}, "charge_-1": {"change_in_formation_energy_meV": [-17, 0, 13], "mean_distance_from_N_to_its_4_nearest_Hf_Å": [2.12, 2.124, 2.128], "mean_distance_from_an_empty_site_of_O_to_its_neighbours_Å": [2.154, 2.16, 2.166]}, "(+1/0)_above_the_valence_band_eV": [4.05, 4.058, 4.067], "(0/-1)_between_different_centres_above_the_valence_band_eV": [4.147, 4.146, 4.14]}}, "run_times": ["HSE06 relaxation and search for lower states of the perfect supercell, in the DFT code (144 atoms): 43 s on one H200.", "HSE06 relaxation and search for lower states, in the DFT code, 3 runs (143 atoms): 39 to 46 s each on one H200.", "HSE06 relaxations and searches for lower states under strain of the perfect supercell, in the DFT code, 3 runs (144 atoms): 71 to 142 s each on one H200.", "HSE06 relaxations and searches for lower states under strain, in the DFT code, 3 runs (143 atoms): 240 to 283 s each on one H200.", "DD-r²SCAN relaxation and search for lower states of the perfect supercell, in the DFT code (144 atoms): 57 s on one H100.", "DD-r²SCAN relaxation and search for lower states, in the DFT code, 3 runs (143 atoms): 57 to 73 s each on one H200.", "r²SCAN relaxation and search for lower states of the perfect supercell, in the DFT code (144 atoms): 171 s on 16 vCPUs (AMD EPYC).", "r²SCAN relaxation and search for lower states, in the DFT code, 3 runs (143 atoms): 273 to 388 s each on 16 vCPUs (AMD EPYC)."]}